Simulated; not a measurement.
{"material": "F-43m ZnSe(110) on P6₃/mmc BN(0001)", "family": "junctions of semiconductors and insulators", "design": {"substrate": "BN", "film": "ZnSe", "fit": 1}, "method": "One abrupt interface between two stoichiometric slabs in vacuum, at 0 K, with the film strained to the substrate. Indices are on the axes of each space group's standard setting. Each crystal was relaxed beforehand in r²SCAN+rVV10 in VASP. The learned potential PET-MAD ranked its faces and endings, and with D3 chose the arrangement, and but for magnetic metals and some other magnets set the film's thinning and inner displacements and each slab's far face, which DFT holds as they are. r²SCAN+rVV10 in our DFT code (PAW, 480 eV, dipole correction) relaxed up to 6 Å on each side of the interface, and the same atoms of each slab alone, for up to three pairs of endings. The values are those of the pair with the highest work of separation less the cost of its two cuts, which is the potential's less what the bare slabs gain in DFT. Band edges are those of the unstrained bulk crystals in HSE06, plus any spin–orbit shift from r²SCAN in VASP, lined up by the atoms' potentials in each slab's middle, and followed to the interface along any field there.", "check_against_measurements": {"summary": "The valence offsets were compared with published measurements on 103 pairs, whatever face was measured, and the conduction offsets on 40, many of them derived from measured gaps. They were 0.91 and 0.93 eV off (root mean square). Half of the valence offsets were within 0.38 eV, but 19 missed by over 1 eV, and the worst by 3.9 eV. Sorted afterwards, those with a face that is said to be made neutral by a partly filled plane, or with a warning of a field, did no better than predicting no change, and those with a gap of over 6 eV were about 1.2 eV off. The work and the dipole are unchecked. About a fifth of the library was added after this comparison: most of its magnets, ordered alloys and semimetals, every crystal of over 24 atoms, and those with Pr, Nd or a noble gas.", "properties": {"valence offset": {"bar": "missed, with a mean error in a change of 0.92 eV, against a bar of 0.35 and 1.76 for predicting no change", "least_change_taken_as_resolved": "0.95 eV"}, "conduction offset": {"bar": "missed, with a mean error in a change of 0.70 eV, against a bar of 0.35 and 1.42 for predicting no change", "least_change_taken_as_resolved": "0.95 eV"}}}, "known_limit": "Our DFT code often warns that a k-mesh, which is shifted off Γ, lacks the crystal's symmetry. For 107 bulk crystals with that warning, the HSE06 gaps were within 0.1 eV of VASP's. Its effect on the slabs is untested.", "warnings": ["Nothing tests how far the two crystals would react in time, or whether this interface could be grown. Other faces, endings or oxygen contents can give very different values."], "substrate": {"formula": "BN", "space_group": "P6_3/mmc", "lattice_lengths_A": [2.502, 2.502, 6.471], "face": "(0001)", "cells_in_the_ending": 1, "outer_planes_before_relaxing": "BN, BN at 3.2 Å", "on_the_relaxed_bare_face": "each element's outermost atom lies at a depth of 0.0 Å for B and 0.0 Å for N", "hse06_gap_eV": 5.52, "r2scan_rvv10_gap_without_spin_orbit_coupling_eV": 4.72, "spin_orbit_coupling_included": false, "bare_ionisation_energy_eV": 6.58, "bare_electron_affinity_eV": 1.07}, "film": {"formula": "ZnSe", "space_group": "F-43m", "lattice_lengths_A": [5.645, 5.645, 5.645], "face": "(110)", "cells_in_the_ending": 1, "outer_planes_before_relaxing": "ZnSe, ZnSe at 2.0 Å", "on_the_relaxed_bare_face": "each element's outermost atom lies at a depth of 0.0 Å for Se and 0.7 Å for Zn", "note": "The lattice lengths are the unstrained crystal's, and the bare levels the strained film's.", "hse06_gap_eV": 2.34, "r2scan_rvv10_gap_without_spin_orbit_coupling_eV": 1.87, "spin_orbit_coupling_included": true, "bare_ionisation_energy_eV": 6.15, "bare_electron_affinity_eV": 3.81}, "fit": "4 cells of ZnSe(110) on 16 of BN(0001), with [1-12] along [5-4-10], in 86.8 Å² and 272 atoms; the film is strained by +0.8% and −4.5% in the plane and +1.5% along its normal", "values": {"valence_offset_eV": 0.63, "conduction_offset_eV": -2.55, "work_of_separation_J_per_m2": 0.24, "shortest_distance_across_A": 3.37, "interface_dipole_eV": 0.2, "alignment": "straddling (type I), with the lower conduction edge in ZnSe and the higher valence edge in ZnSe"}, "standard_errors": {}, "definitions": {"valence_offset_eV": "The film's valence edge less the substrate's.", "conduction_offset_eV": "The film's conduction edge less the substrate's.", "work_of_separation_J_per_m2": "The energy to part the interface into two relaxed slabs, with the film still strained.", "shortest_distance_across_A": "The shortest distance between an atom of the substrate and one of the film.", "interface_dipole_eV": "How far joining raises the film's levels against the substrate's, from where a common vacuum level puts them."}, "search": ["the learned potential PET-MAD, with D3's dispersion, relaxed 32 placings, and has a work of separation of 0.26 J/m² for this one", "BN ends, before relaxing and in one cell of its face, in BN, BN at 3.2 Å", "ZnSe ends, before relaxing and in one cell of its face, in ZnSe, ZnSe at 2.0 Å"], "other_endings": [], "bonding": "shortest distance across 3.37 Å (Se–B, the film's atom first); contacts within 1.17 times their covalent radii and 0.7 Å of both atoms' shortest: none", "structure": {"cell_A": [[-1.251, 6.501, 0.0], [-12.511, -4.334, 0.0], [0.0, 0.0, 51.84]], "symbols": "B N B N B N B N B N B N B N B N B N B N B N B N B N B N B N B N B N B N B N B N B N B N B N B N B N B N B N B N B N B N B N B N B N B N B N B N B N B N B N B N B N B N B N B N B N B N B N B N B N B N B N B N B N B N B N B N B N B N B N B N B N B N B N B N B N B N B N B N B N B N B N B N B N B N B N B N B N B N B N B N B N B N B N B N B N B N B N B N B N B N B N B N B N B N B N B N Zn Se Zn Se Zn Se Zn Se Zn Se Zn Se Zn Se Zn Se Zn Se Zn Se Zn Se Zn Se Zn Se Zn Se Zn Se Zn Se Zn Se Zn Se Zn Se Zn Se Zn Se Zn Se Zn Se Zn Se Zn Se Zn Se Zn Se Zn Se Zn Se Zn Se Zn Se Zn Se Zn Se Zn Se Zn Se Zn Se Zn Se Zn Se Zn Se Zn Se", "substrate_atoms": 192, "positions_from_the_learned_potential_A": [[-11.24, -0.72, 6.67], [-9.99, -1.44, 6.66], [-10.02, -1.45, 9.99], [-11.27, -0.73, 9.99], [-11.26, -0.72, 13.36], [-10.01, -1.44, 13.36], [-10.01, -1.44, 16.59], [-11.26, -0.72, 16.59], [-11.26, -0.72, 19.95], [-10.01, -1.44, 19.95], [-10.02, -1.43, 23.28], [-11.27, -0.7, 23.27], [-12.49, 1.44, 6.67], [-11.24, 0.72, 6.66], [-11.27, 0.71, 9.99], [-12.52, 1.44, 9.99], [-12.51, 1.44, 13.36], [-11.26, 0.72, 13.36], [-11.26, 0.72, 16.59], [-12.51, 1.44, 16.59], [-12.51, 1.45, 19.95], [-11.26, 0.73, 19.95], [-11.27, 0.74, 23.28], [-12.53, 1.46, 23.3], [-8.74, -0.72, 6.67], [-7.49, -1.44, 6.66], [-7.52, -1.45, 9.99], [-8.77, -0.73, 9.99], [-8.76, -0.72, 13.36], [-7.51, -1.44, 13.36], [-7.51, -1.44, 16.59], [-8.76, -0.72, 16.59], [-8.76, -0.71, 19.95], [-7.51, -1.44, 19.95], [-7.52, -1.43, 23.32], [-8.77, -0.71, 23.29], [-9.99, 1.44, 6.67], [-8.74, 0.72, 6.66], [-8.77, 0.71, 9.99], [-10.02, 1.44, 9.99], [-10.01, 1.44, 13.36], [-8.76, 0.72, 13.36], [-8.76, 0.72, 16.59], [-10.01, 1.44, 16.59], [-10.01, 1.45, 19.95], [-8.76, 0.73, 19.95], [-8.77, 0.74, 23.29], [-10.02, 1.46, 23.27], [-9.99, -2.89, 6.67], [-9.99, 2.89, 6.66], [-10.02, 2.88, 9.99], [-10.02, -2.9, 9.99], [-10.01, -2.89, 13.36], [-10.01, 2.89, 13.36], [-10.01, 2.89, 16.59], [-10.01, -2.89, 16.59], [-10.0, -2.88, 19.95], [-10.01, 2.9, 19.95], [-10.02, 2.91, 23.3], [-10.02, -2.87, 23.3], [-6.24, -0.72, 6.67], [-4.99, -1.44, 6.66], [-5.01, -1.45, 9.99], [-6.27, -0.73, 9.99], [-6.26, -0.72, 13.36], [-5.0, -1.44, 13.36], [-5.0, -1.44, 16.59], [-6.26, -0.72, 16.59], [-6.25, -0.71, 19.95], [-5.0, -1.44, 19.95], [-5.02, -1.43, 23.29], [-6.27, -0.7, 23.32], [-7.49, 1.44, 6.67], [-6.24, 0.72, 6.66], [-6.27, 0.71, 9.99], [-7.52, 1.44, 9.99], [-7.51, 1.44, 13.36], [-6.26, 0.72, 13.36], [-6.26, 0.72, 16.59], [-7.51, 1.44, 16.59], [-7.5, 1.45, 19.95], [-6.25, 0.73, 19.95], [-6.27, 0.74, 23.3], [-7.52, 1.46, 23.29], [-8.74, 3.61, 6.67], [-7.49, 2.89, 6.66], [-7.52, 2.88, 9.99], [-8.77, 3.6, 9.99], [-8.76, 3.61, 13.36], [-7.51, 2.89, 13.36], [-7.51, 2.89, 16.59], [-8.76, 3.61, 16.59], [-8.76, 3.62, 19.95], [-7.51, 2.9, 19.95], [-7.52, 2.9, 23.28], [-8.77, 3.63, 23.31], [-4.99, 1.44, 6.67], [-3.74, 0.72, 6.66], [-3.76, 0.71, 9.99], [-5.01, 1.44, 9.99], [-5.0, 1.44, 13.36], [-3.75, 0.72, 13.36], [-3.75, 0.72, 16.59], [-5.0, 1.44, 16.59], [-5.0, 1.45, 19.95], [-3.75, 0.73, 19.95], [-3.77, 0.74, 23.3], [-5.02, 1.47, 23.31], [-6.24, 3.61, 6.67], [-4.99, 2.89, 6.66], [-5.01, 2.88, 9.99], [-6.27, 3.6, 9.99], [-6.26, 3.61, 13.36], [-5.0, 2.89, 13.36], [-5.0, 2.89, 16.59], [-6.26, 3.61, 16.59], [-6.25, 3.62, 19.95], [-5.0, 2.9, 19.95], [-5.02, 2.91, 23.29], [-6.27, 3.62, 23.24], [-2.49, 1.44, 6.67], [-1.23, 0.72, 6.66], [-1.26, 0.71, 9.99], [-2.51, 1.44, 9.99], [-2.5, 1.44, 13.36], [-1.25, 0.72, 13.36], [-1.25, 0.72, 16.59], [-2.5, 1.44, 16.59], [-2.5, 1.45, 19.95], [-1.25, 0.73, 19.95], [-1.27, 0.74, 23.27], [-2.52, 1.46, 23.28], [-3.74, 3.61, 6.67], [-2.49, 2.89, 6.66], [-2.51, 2.88, 9.99], [-3.76, 3.6, 9.99], [-3.75, 3.61, 13.36], [-2.5, 2.89, 13.36], [-2.5, 2.89, 16.59], [-3.75, 3.61, 16.59], [-3.75, 3.62, 19.95], [-2.5, 2.9, 19.95], [-2.52, 2.9, 23.29], [-3.77, 3.63, 23.3], [-3.74, -0.72, 6.67], [-3.74, 5.06, 6.66], [-3.76, 5.05, 9.99], [-3.76, -0.73, 9.99], [-3.75, -0.72, 13.36], [-3.75, 5.06, 13.36], [-3.75, 5.06, 16.59], [-3.75, -0.72, 16.59], [-3.75, -0.71, 19.95], [-3.75, 5.06, 19.95], [-3.77, 5.08, 23.28], [-3.77, -0.71, 23.29], [-12.49, -2.89, 6.67], [-11.24, -3.61, 6.66], [-11.27, -3.62, 9.99], [-12.52, -2.9, 9.99], [-12.51, -2.89, 13.36], [-11.26, -3.61, 13.36], [-11.26, -3.61, 16.59], [-12.51, -2.89, 16.59], [-12.51, -2.88, 19.95], [-11.26, -3.6, 19.95], [-11.28, -3.59, 23.28], [-12.53, -2.87, 23.26], [-1.23, 3.61, 6.67], [-12.49, -1.44, 6.66], [-12.52, -1.45, 9.99], [-1.26, 3.6, 9.99], [-1.25, 3.61, 13.36], [-12.51, -1.44, 13.36], [-12.51, -1.44, 16.59], [-1.25, 3.61, 16.59], [-1.25, 3.62, 19.95], [-12.51, -1.44, 19.95], [-12.52, -1.42, 23.27], [-1.27, 3.63, 23.28], [-2.49, 5.78, 6.67], [-1.23, 5.06, 6.66], [-1.26, 5.05, 9.99], [-2.51, 5.77, 9.99], [-2.5, 5.78, 13.36], [-1.25, 5.06, 13.36], [-1.25, 5.06, 16.59], [-2.5, 5.78, 16.59], [-2.5, 5.79, 19.95], [-1.25, 5.07, 19.95], [-1.27, 5.07, 23.28], [-2.52, 5.8, 23.26], [-3.47, 0.77, 44.52], [-5.67, 0.24, 45.18], [-13.45, 2.11, 43.06], [-2.12, -0.39, 42.94], [-3.16, 0.5, 40.92], [-2.77, 2.87, 40.97], [-13.47, 2.12, 38.93], [-2.12, -0.39, 38.93], [-3.15, 0.5, 36.9], [-2.75, 2.86, 36.9], [-13.47, 2.12, 34.88], [-2.12, -0.39, 34.88], [-3.15, 0.5, 32.85], [-2.75, 2.86, 32.85], [-13.49, 2.13, 30.86], [-2.14, -0.37, 30.8], [-3.13, 0.49, 28.72], [-2.74, 2.87, 28.83], [-12.53, -4.11, 27.26], [-2.22, -0.3, 26.61], [-6.28, -1.94, 44.52], [-8.49, -2.47, 45.18], [-3.75, 3.74, 43.06], [-6.18, 3.4, 42.94], [-7.23, 4.29, 40.92], [-5.58, 0.16, 40.97], [-3.78, 3.75, 38.93], [-6.19, 3.4, 38.93], [-7.22, 4.29, 36.9], [-5.57, 0.15, 36.9], [-3.78, 3.75, 34.88], [-6.19, 3.4, 34.88], [-7.22, 4.29, 32.85], [-5.57, 0.15, 32.85], [-3.79, 3.75, 30.86], [-6.2, 3.41, 30.81], [-7.19, 4.28, 28.73], [-5.56, 0.16, 28.83], [-4.09, 4.02, 27.26], [-6.29, 3.49, 26.62], [-10.35, 1.85, 44.52], [-12.55, 1.32, 45.18], [-6.57, 1.03, 43.06], [-9.0, 0.69, 42.94], [-10.04, 1.58, 40.92], [-8.4, -2.54, 40.97], [-6.59, 1.04, 38.93], [-9.01, 0.69, 38.93], [-10.03, 1.58, 36.9], [-8.38, -2.56, 36.9], [-6.59, 1.04, 34.88], [-9.01, 0.69, 34.88], [-10.03, 1.58, 32.85], [-8.38, -2.56, 32.85], [-6.6, 1.04, 30.86], [-9.02, 0.7, 30.81], [-10.01, 1.57, 28.73], [-8.37, -2.56, 28.84], [-6.9, 1.31, 27.25], [-9.11, 0.78, 26.62], [-13.16, -0.86, 44.52], [-2.86, 2.95, 45.18], [-9.38, -1.68, 43.06], [-11.81, -2.01, 42.94], [-12.86, -1.13, 40.92], [-12.46, 1.25, 40.97], [-9.41, -1.67, 38.93], [-11.82, -2.01, 38.93], [-12.85, -1.13, 36.9], [-12.45, 1.24, 36.9], [-9.41, -1.67, 34.88], [-11.82, -2.01, 34.88], [-12.85, -1.13, 32.85], [-12.45, 1.24, 32.85], [-9.42, -1.67, 30.86], [-11.84, -2.0, 30.8], [-12.82, -1.14, 28.72], [-12.44, 1.23, 28.84], [-9.71, -1.4, 27.27], [-11.91, -1.93, 26.61]], "relaxed_positions_A": [[-11.24, -0.72, 6.67], [-9.99, -1.44, 6.66], [-10.02, -1.45, 9.99], [-11.27, -0.73, 9.99], [-11.26, -0.72, 13.36], [-10.01, -1.44, 13.36], [-10.01, -1.44, 16.59], [-11.26, -0.72, 16.59], [-11.26, -0.72, 19.94], [-10.01, -1.44, 19.94], [-10.02, -1.43, 23.26], [-11.27, -0.7, 23.25], [-12.49, 1.44, 6.67], [-11.24, 0.72, 6.66], [-11.27, 0.71, 9.99], [-12.52, 1.44, 9.99], [-12.51, 1.44, 13.36], [-11.26, 0.72, 13.36], [-11.26, 0.72, 16.59], [-12.51, 1.44, 16.59], [-12.51, 1.45, 19.93], [-11.26, 0.73, 19.94], [-11.27, 0.74, 23.25], [-12.52, 1.46, 23.28], [-8.74, -0.72, 6.67], [-7.49, -1.44, 6.66], [-7.52, -1.45, 9.99], [-8.77, -0.73, 9.99], [-8.76, -0.72, 13.36], [-7.51, -1.44, 13.36], [-7.51, -1.44, 16.59], [-8.76, -0.72, 16.59], [-8.75, -0.71, 19.94], [-7.5, -1.44, 19.94], [-7.52, -1.43, 23.28], [-8.77, -0.71, 23.27], [-9.99, 1.44, 6.67], [-8.74, 0.72, 6.66], [-8.77, 0.71, 9.99], [-10.02, 1.44, 9.99], [-10.01, 1.44, 13.36], [-8.76, 0.72, 13.36], [-8.76, 0.72, 16.59], [-10.01, 1.44, 16.59], [-10.01, 1.45, 19.94], [-8.76, 0.73, 19.94], [-8.77, 0.74, 23.26], [-10.02, 1.46, 23.24], [-9.99, -2.89, 6.67], [-9.99, 2.89, 6.66], [-10.02, 2.88, 9.99], [-10.02, -2.9, 9.99], [-10.01, -2.89, 13.36], [-10.01, 2.89, 13.36], [-10.01, 2.89, 16.59], [-10.01, -2.89, 16.59], [-10.01, -2.88, 19.93], [-10.01, 2.9, 19.94], [-10.02, 2.91, 23.26], [-10.02, -2.87, 23.27], [-6.24, -0.72, 6.67], [-4.99, -1.44, 6.66], [-5.01, -1.45, 9.99], [-6.27, -0.73, 9.99], [-6.26, -0.72, 13.36], [-5.0, -1.44, 13.36], [-5.0, -1.44, 16.59], [-6.26, -0.72, 16.59], [-6.25, -0.71, 19.94], [-5.0, -1.44, 19.94], [-5.02, -1.43, 23.25], [-6.27, -0.7, 23.29], [-7.49, 1.44, 6.67], [-6.24, 0.72, 6.66], [-6.27, 0.71, 9.99], [-7.52, 1.44, 9.99], [-7.51, 1.44, 13.36], [-6.26, 0.72, 13.36], [-6.26, 0.72, 16.59], [-7.51, 1.44, 16.59], [-7.5, 1.45, 19.94], [-6.25, 0.73, 19.94], [-6.27, 0.74, 23.28], [-7.52, 1.46, 23.27], [-8.74, 3.61, 6.67], [-7.49, 2.89, 6.66], [-7.52, 2.88, 9.99], [-8.77, 3.6, 9.99], [-8.76, 3.61, 13.36], [-7.51, 2.89, 13.36], [-7.51, 2.89, 16.59], [-8.76, 3.61, 16.59], [-8.75, 3.62, 19.94], [-7.5, 2.9, 19.94], [-7.52, 2.91, 23.26], [-8.77, 3.63, 23.28], [-4.99, 1.44, 6.67], [-3.74, 0.72, 6.66], [-3.76, 0.71, 9.99], [-5.01, 1.44, 9.99], [-5.0, 1.44, 13.36], [-3.75, 0.72, 13.36], [-3.75, 0.72, 16.59], [-5.0, 1.44, 16.59], [-5.0, 1.45, 19.94], [-3.75, 0.73, 19.94], [-3.76, 0.74, 23.27], [-5.02, 1.46, 23.28], [-6.24, 3.61, 6.67], [-4.99, 2.89, 6.66], [-5.01, 2.88, 9.99], [-6.27, 3.6, 9.99], [-6.26, 3.61, 13.36], [-5.0, 2.89, 13.36], [-5.0, 2.89, 16.59], [-6.26, 3.61, 16.59], [-6.25, 3.62, 19.94], [-5.0, 2.9, 19.94], [-5.02, 2.91, 23.26], [-6.27, 3.63, 23.22], [-2.49, 1.44, 6.67], [-1.23, 0.72, 6.66], [-1.26, 0.71, 9.99], [-2.51, 1.44, 9.99], [-2.5, 1.44, 13.36], [-1.25, 0.72, 13.36], [-1.25, 0.72, 16.59], [-2.5, 1.44, 16.59], [-2.5, 1.45, 19.94], [-1.25, 0.73, 19.93], [-1.26, 0.74, 23.24], [-2.51, 1.46, 23.26], [-3.74, 3.61, 6.67], [-2.49, 2.89, 6.66], [-2.51, 2.88, 9.99], [-3.76, 3.6, 9.99], [-3.75, 3.61, 13.36], [-2.5, 2.89, 13.36], [-2.5, 2.89, 16.59], [-3.75, 3.61, 16.59], [-3.75, 3.62, 19.93], [-2.5, 2.9, 19.94], [-2.51, 2.91, 23.27], [-3.77, 3.63, 23.28], [-3.74, -0.72, 6.67], [-3.74, 5.06, 6.66], [-3.76, 5.05, 9.99], [-3.76, -0.73, 9.99], [-3.75, -0.72, 13.36], [-3.75, 5.06, 13.36], [-3.75, 5.06, 16.59], [-3.75, -0.72, 16.59], [-3.75, -0.72, 19.94], [-3.75, 5.06, 19.94], [-3.76, 5.07, 23.26], [-3.77, -0.71, 23.26], [-12.49, -2.89, 6.67], [-11.24, -3.61, 6.66], [-11.27, -3.62, 9.99], [-12.52, -2.9, 9.99], [-12.51, -2.89, 13.36], [-11.26, -3.61, 13.36], [-11.26, -3.61, 16.59], [-12.51, -2.89, 16.59], [-12.51, -2.88, 19.93], [-11.26, -3.6, 19.94], [-11.27, -3.59, 23.26], [-12.52, -2.87, 23.24], [-1.23, 3.61, 6.67], [-12.49, -1.44, 6.66], [-12.52, -1.45, 9.99], [-1.26, 3.6, 9.99], [-1.25, 3.61, 13.36], [-12.51, -1.44, 13.36], [-12.51, -1.44, 16.59], [-1.25, 3.61, 16.59], [-1.25, 3.62, 19.93], [-12.51, -1.44, 19.93], [-12.52, -1.43, 23.26], [-1.26, 3.63, 23.27], [-2.49, 5.78, 6.67], [-1.23, 5.06, 6.66], [-1.26, 5.05, 9.99], [-2.51, 5.77, 9.99], [-2.5, 5.78, 13.36], [-1.25, 5.06, 13.36], [-1.25, 5.06, 16.59], [-2.5, 5.78, 16.59], [-2.5, 5.78, 19.94], [-1.25, 5.06, 19.93], [-1.26, 5.07, 23.26], [-2.51, 5.8, 23.24], [-3.46, 0.77, 44.53], [-5.66, 0.24, 45.18], [-13.45, 2.12, 43.07], [-2.11, -0.38, 42.95], [-3.16, 0.5, 40.93], [-2.76, 2.88, 40.98], [-13.47, 2.12, 38.93], [-2.12, -0.38, 38.93], [-3.15, 0.5, 36.91], [-2.74, 2.87, 36.91], [-13.47, 2.12, 34.88], [-2.12, -0.38, 34.88], [-3.15, 0.5, 32.86], [-2.74, 2.87, 32.86], [-13.48, 2.13, 30.86], [-2.14, -0.37, 30.81], [-3.12, 0.49, 28.71], [-2.73, 2.87, 28.84], [-12.52, -4.11, 27.25], [-2.22, -0.29, 26.6], [-6.28, -1.94, 44.53], [-8.48, -2.47, 45.18], [-3.75, 3.74, 43.07], [-6.18, 3.41, 42.95], [-7.22, 4.3, 40.93], [-5.58, 0.17, 40.98], [-3.77, 3.75, 38.93], [-6.19, 3.41, 38.93], [-7.21, 4.29, 36.91], [-5.56, 0.16, 36.91], [-3.77, 3.75, 34.88], [-6.19, 3.41, 34.88], [-7.21, 4.29, 32.86], [-5.56, 0.16, 32.86], [-3.79, 3.75, 30.86], [-6.2, 3.42, 30.82], [-7.19, 4.28, 28.72], [-5.55, 0.16, 28.84], [-4.07, 4.02, 27.24], [-6.29, 3.51, 26.61], [-10.34, 1.85, 44.53], [-12.55, 1.32, 45.18], [-6.56, 1.03, 43.07], [-8.99, 0.7, 42.95], [-10.04, 1.59, 40.93], [-8.39, -2.54, 40.98], [-6.59, 1.04, 38.93], [-9.0, 0.7, 38.93], [-10.03, 1.58, 36.91], [-8.37, -2.55, 36.91], [-6.59, 1.04, 34.88], [-9.0, 0.7, 34.88], [-10.03, 1.58, 32.86], [-8.37, -2.55, 32.86], [-6.6, 1.05, 30.86], [-9.02, 0.72, 30.81], [-10.0, 1.57, 28.72], [-8.36, -2.55, 28.85], [-6.89, 1.31, 27.25], [-9.1, 0.79, 26.61], [-13.16, -0.85, 44.53], [-2.85, 2.95, 45.18], [-9.38, -1.68, 43.07], [-11.81, -2.01, 42.95], [-12.85, -1.12, 40.93], [-12.46, 1.25, 40.98], [-9.4, -1.67, 38.93], [-11.82, -2.01, 38.93], [-12.84, -1.13, 36.91], [-12.44, 1.24, 36.91], [-9.4, -1.67, 34.88], [-11.82, -2.01, 34.88], [-12.84, -1.13, 32.86], [-12.44, 1.24, 32.86], [-9.42, -1.66, 30.86], [-11.83, -1.99, 30.81], [-12.82, -1.14, 28.71], [-12.43, 1.24, 28.84], [-9.7, -1.4, 27.25], [-11.91, -1.92, 26.6]], "largest_force_eV_per_A": 0.075}, "run_times": ["structure search with the learned potential PET-MAD and D3 (272 atoms): 951 s on 16 vCPUs (AMD EPYC).", "r²SCAN+rVV10 potentials and edges of a bulk crystal in our DFT code, 2 runs (2 to 4 atoms): 3 to 5 s each on 16 vCPUs (AMD EPYC, Intel Xeon).", "HSE06 band edges of a bulk crystal in our DFT code, 2 runs (2 to 4 atoms): 4 to 6 s each on 16 vCPUs (AMD EPYC).", "r²SCAN+rVV10 relaxation of a slab in our DFT code, 3 runs (80 to 272 atoms): 65 to 791 s each on 16 vCPUs (AMD EPYC, Intel Xeon).", "r²SCAN+rVV10 single point of a slab in our DFT code, 3 runs (80 to 272 atoms): 66 to 259 s each on 16 vCPUs (AMD EPYC, Intel Xeon)."]}